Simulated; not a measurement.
{"formula": "AuIr5S8", "space_group": "F-43m", "property": "Bader charges", "method": {"name": "r²SCAN, with Bader's analysis of the density", "program": "our DFT code", "known_error": "In our tests on over 100 crystals, our DFT code's and VASP's mean charges of an element differed by 0.01 e in the median, and by about 0.3 e at most, in perchlorates, where our DFT code's match a calculation with all the electrons."}, "notes": ["Sites are numbered by element in the order of the structure's list, and are given only where an element's atoms differ by 0.05 e or more.", "A Bader charge is not an oxidation state: in a salt it's usually smaller, and in an alloy it also counts how the atoms share the space.", "Our own script averages the atoms' charges, and gives any maximum of the density on a bond between two like atoms of a non-metal or metalloid to those atoms.", "Electrons between the atoms, as in an electride, count as an atom's unless the density has a maximum there.", "The values leave out spin–orbit coupling.", "The remaining notes are on the crystal's structure and ground state.", "The magnetic orders were compared without spin–orbit coupling, which is strong on Ir, and can change which is lowest.", "r²SCAN can give a metal moments that are too large, or that the real one lacks, and can choose the wrong order."], "caution": "The crystal's structure or ground state is in some doubt; see the notes after the results.", "values": {"mean_charges_e": {"Au": 0.21, "Ir": 0.55, "S": -0.37}, "charges_of_unlike_sites_e": {"Ir1": 0.4, "Ir2": 0.59, "S1": -0.41, "S2": -0.34}, "mean_basin_volumes_Å3": {"Au": 23.3, "Ir": 16.8, "S": 17.5}}, "structure": {"cell": {"a": 9.966}, "sites": [["Au", "4a", 0, 0, 0], ["Ir", "4c", 0.25, 0.25, 0.25], ["Ir", "16e", 0.6259, 0.6259, 0.6259], ["S", "16e", 0.3852, 0.3852, 0.3852], ["S", "16e", 0.8602, 0.8602, 0.8602]], "relaxed_in": "r²SCAN", "starting_structure": "a guess, made by putting other elements into a known structure and scaling its cell"}, "ground_state": {"method": "r²SCAN", "program": "our DFT code", "energy_above_hull_meV_per_atom": 135, "magnetic_order": "ferromagnetic", "kind_of_order_is_decided_in_this_method": false}, "notes_on_the_results": {"notes": ["The remaining notes are on the crystal's structure and ground state.", "The magnetic order is undecided, since the lowest states are too close to rank with confidence.", "The Ir ions lie on a symmetry axis and, by a rough count from the net moment, may have their d level partly filled. Uniform strains that split it led to no clearly lower state, but no run started from a Jahn–Teller distortion that alternates from ion to ion. So r²SCAN could have missed a gap that needs such a distortion, or an order of the orbitals or charges."]}, "run_times": {"this_property": ["Our DFT code, r²SCAN single point with Bader charges (14 atoms, 7×7×7 k-mesh, spin-polarised): 67 s on 4 vCPUs (AMD EPYC)."]}}